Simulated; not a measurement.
{"film": "amorphous In–Ga–Zn oxide (In:Ga:Zn = 2:1:3)", "defect": "one F in place of an O", "series": "F atoms in place of O in amorphous In–Ga–Zn oxide (In:Ga:Zn = 2:1:3), from site to site", "method": "Plane-wave PAW DFT in our DFT code, at the one k-point (¼, ¼, ¼) and at the film's own fixed lattice. r²SCAN found the structures, with the middle of a smooth cutoff at 330 eV in the searches and then at 540 eV. HSE06, DD-PBE0 and HISS are single points at those structures, at 510 eV. DD-PBE0 has 1/ε∞ = 0.26 of exact exchange, by the film's calculated ε∞, and HISS is a double range-separated hybrid. An even number of electrons was relaxed without spin, and then tested for a lower magnetic state in r²SCAN, but not in the hybrids. \"HSE06, relaxed\" is no single point, but has each structure converged again in HSE06. At each charge DFT relaxed starting structures about the site. Where a first round of those gave a form of the wanted sort, with an even number of electrons, a learned potential proposed more. The lowest form of that sort was taken, which needn't be the lowest in the cell. Where hops were searched, it then settled, step by step, into any lower minimum that it reaches with its charge kept, either over less than 0.2 eV or, if that minimum is no hop away, by a way no higher than its lowest hop. The film wasn't annealed about it. At +1 it's the ion F⁻ at the chosen O's site, or within 2.5 Å of it. At −1, r²SCAN searched for a form that traps two further electrons on metals, of which one lies within 4.2 Å of that site or of the ion. Where there is none, or the level (+1/−1) lies over the conduction edge, it's a shallow donor as far as this search shows, and any such trap is at most metastable. Its starts had the ion at or beside its site, so that form and level are for an ion that has had no time to diffuse away. Parting into a neutral vacancy and a distant ion is often lower, and is estimated apart, where both were calculated. That adds the vacancy's formation energy to that of the added ion that is its cell's lowest in r²SCAN, with no interaction or barrier. Charge 0 wasn't searched, since all three traps of one electron that we tested gave it to the band in a larger cell. A hop moves the defect by over 1.5 Å, or changes which anions are bonded to each other. It keeps its charge all the way, and in r²SCAN has a barrier back of at least 0.15 eV. Ways on which the charge leaves for a band weren't aimed at, and don't count. A move of under 2.5 Å counts only if the ion both loses a metal and gains one. Changing places with an O was hardly searched. A hop may only cross the void that it's in, and leaving that can take several times as much, so the lowest doesn't show how mobile it is. Its hops were aimed at places between the film's atoms. Most leave its own site vacant, though an O may move in. Those by way of a second vacancy, which may be far lower, weren't searched. A hop's barrier is r²SCAN's highest saddle over the start, with no zero-point energy or correction for images. Where it has several, those within 0.1 eV of that one were tested too, and some lower ones, as where its prefactor is large. Its rate adds the waiting time over any of them that lengthens the wait by a quarter or more in some method. An untested one may still be the slowest. A rate is along that one way, and counts no time in any minimum but the start. A hop's end may fall further. A single hop may be undone, so these aren't the activation energies of diffusion. Climbing-image nudged elastic bands (NEBs) ran towards the likeliest neighbouring minima. A saddle was sought at each hump, and any that converged was relaxed down both sides, until saddles, or NEBs with no hump, joined the two ends, or a few rounds had run. The lowest hops found are given, with each sort of end in turn. Rates are from harmonic transition-state theory with quantum modes and no thermal expansion, times Skodje and Truhlar's tunnelling factor for a parabolic barrier. A prefactor is one saddle's rate divided by exp(−barrier/kT), so it includes the zero-point energy, which the barrier leaves out. Every method's rate has r²SCAN's prefactor, in which any other mode within 15 cm⁻¹ of zero counts as 15. The modes are the whole cell's, at the lower cutoff. Structures and charges are r²SCAN's. A way that was still unjoined after a few rounds of NEBs was dropped, unless those put it under every joined hop, in which case more were run. In, Ga and Zn count as bonded to O, F or N within 2.65, 2.35 and 2.5 Å, and to Cl within 0.35 more. Two anions are bonded within 2.1 Å, or 2.3 with Cl. A metal's count of O leaves out an added O₂. Its bond to O is broken or made if it passes that length by 0.15 Å on both sides.", "film's_making": "The film is modelled by 7 cubic, periodic and stoichiometric cells of 162 atoms, with no surface and no hydrogen of their own. A learned potential cooled each from a melt, at 10 K/ps from 1,900 to 700 K, at no pressure. 3 more of this film's cells were dropped for beginning to crystallise. r²SCAN relaxed the cells to zero pressure, though a cube keeps a shear stress of about 1 GPa, and aged them: it put a vacancy (neutral, and +2) or a proton at each O, or a hydride beside each metal atom, relaxed, undid that and relaxed again, and kept any form that was over 0.04 eV lower with no O–O or metal–metal bond. A wider search can still find lower ones. A sputtered or ALD film isn't made so, and its structure may differ.", "known_errors": "At 14 sites of seven such defects in two compositions, r²SCAN's search was repeated with about twice the starts and paths. Two, of F and Cl in an O's place, found lower starts and hadn't ended. Of the others' 14 lowest barriers, eight stayed within 0.05 eV, and six fell, by 3 to 23%, so a lower hop is often missed. Converged again in cells four times as large, in r²SCAN at the lower cutoff, 13 barriers moved by 0.06 eV (root mean square; 4% of their mean), and one of them by about 20%. Another, which moves 26 atoms, didn't converge there. At the same structures, 94 r²SCAN barriers, none of them O₂'s, differed in VASP by 0.05 eV (root mean square; 4% of their mean), and the oxide ion's by 9%. Against the RPA at the same structures, 131 barriers of F, Cl, N₂ and the oxide ion differed by 8% in r²SCAN, 4% in HSE06, 5% in DD-PBE0 and 14% in HISS (root mean squares, over their mean of 1.3 eV). These defects' prefactors weren't tested, and nor was the harmonic approximation.", "lab_check": "We know of no measured barrier or rate that is surely this defect's, so these values are unchecked.", "cell": {"atoms": "In24 Ga12 Zn36 O90", "side_Å": 12.63, "film's_density_g/cm³": 6.06}, "site": "cell 4, site 117 (In2Zn2), an O that was chosen at random, apart from its cell's others", "charges": [{"charge": "+1", "start": {"it_is": "a fluoride ion", "its_anions": [{"atom": "F", "its_metals_(and_how_many_O_each_has)": "Zn at 2.13 Å (4 O), In at 2.20 Å (4 O), Zn at 2.21 Å (3 O), In at 2.58 Å (5 O)", "Bader_charge_e": -0.81}]}, "search": "18 relaxations at neighbouring places, 13 NEBs and 13 saddles, some of which may be the same", "hops": [{"hop": "F moves to another place", "its_move_Å": 3.85, "its_metals": {"kept": "In", "lost": "InZn2", "gained": "InZn"}, "from_its_site_at_the_start_and_the_end_Å": [0.3, 4.0], "an_O_ends_within_1_Å_of_where_it_was": false, "saddles_on_the_way": 3, "film's_change": {"furthest_move": "F by 3.85 Å", "move_over_0.5_Å": "1 F, 4 O and 3 Zn", "bonds_broken": "2 In–O and 3 Zn–O", "bonds_made": "2 In–O, 1 Ga–O and 2 Zn–O"}, "saddle": {"its_unstable_mode_moves_most": "F", "its_anions": [{"atom": "F", "its_metals_(and_how_many_O_each_has)": "Zn at 2.15 Å (4 O), In at 2.21 Å (5 O), In at 2.61 Å (4 O)", "Bader_charge_e": -0.81}], "atoms_within_3.5_Å_of_the_moving_F_xyz": "F 0.00 0.00 0.00; Zn 0.53 0.53 2.02; In 0.43 -0.27 -2.15; O -0.33 1.79 -1.70; O -0.21 -2.16 -1.26; Zn -2.46 -0.05 0.62; Zn 0.83 2.42 -0.18; O 1.53 -1.17 1.69; In 0.26 -2.51 0.66; O -1.48 0.52 2.10; O 0.47 2.56 1.67; O 2.73 1.43 0.19", "imaginary_wavenumber_cm⁻¹": 116}, "end": {"it_is": "a fluoride ion", "its_anions": [{"atom": "F", "its_metals_(and_how_many_O_each_has)": "Zn at 1.93 Å (3 O), In at 2.35 Å (5 O), In at 2.36 Å (4 O)", "Bader_charge_e": -0.8}]}, "end_over_the_start_eV": {"r²SCAN": 1.46, "HSE06": 1.5, "DD-PBE0": 1.51, "HISS": 1.58, "HSE06, relaxed": 1.49}, "barrier_eV": {"r²SCAN": 2.96, "HSE06": 3.07, "DD-PBE0": 3.09, "HISS": 3.31, "HSE06, relaxed": 3.07}, "barrier's_range_across_methods": {"eV": 0.35, "percent_of_their_mean": 11}, "zero-point_change_eV": -0.04, "rates": {"100 °C": {"prefactor_THz": 5.7, "log10_of_the_rate_per_second": {"r²SCAN": -27.2, "HSE06": -28.7, "DD-PBE0": -29.0, "HISS": -31.9, "HSE06, relaxed": -28.7}, "range_in_decades": 4.7}, "250 °C": {"prefactor_THz": 4.9, "log10_of_the_rate_per_second": {"r²SCAN": -15.8, "HSE06": -16.9, "DD-PBE0": -17.1, "HISS": -19.2, "HSE06, relaxed": -16.9}, "range_in_decades": 3.3}, "400 °C": {"prefactor_THz": 4.6, "log10_of_the_rate_per_second": {"r²SCAN": -9.5, "HSE06": -10.3, "DD-PBE0": -10.5, "HISS": -12.1, "HSE06, relaxed": -10.3}, "range_in_decades": 2.6}}}], "barriers_of_the_other_hops_that_were_found,_in_r²SCAN_at_the_lower_cutoff_eV": [3.24]}], "note_on_the_runs": "A run of rough relaxations has up to four, with the time of all and the steps of the longest.", "run_times": ["rough r²SCAN relaxations of a search, in our DFT code, 5 runs (162 atoms): 486 to 937 s each on 4 vCPUs (AMD EPYC, AMD EPYC 9755, Intel Xeon).", "rough r²SCAN bands, with their saddles and descents, in our DFT code, 13 runs (162 atoms): 224 to 4,562 s each on 4 vCPUs (AMD EPYC, AMD EPYC 9755, Intel Xeon).", "r²SCAN saddle search and single point, in our DFT code (162 atoms): 295 s on 8 vCPUs (AMD EPYC 9755).", "single points in HSE06, DD-PBE0, HISS, with the search for lower states, in our DFT code, 2 runs (162 atoms): 37 to 40 s each on one H100.", "HSE06 saddle search and single point, in our DFT code (162 atoms): 27 s on one H100.", "r²SCAN relaxation and single point, in our DFT code (162 atoms): 323 s on 8 vCPUs (AMD EPYC 9755).", "HSE06 relaxation and single point, in our DFT code (162 atoms): 26 s on one H100.", "the whole cell's rough r²SCAN force constants, by finite differences, in our DFT code, 2 runs (162 atoms): 182 to 184 s each on one H100."]}